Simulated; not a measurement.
{"reaction": "MoCl4 + AlH3 → MoHCl3 + AlH2Cl", "what": "Exchange of ligands in the gas: Cl on Mo changes places with H on the Al of AlH3.", "about": "One reaction of two uncharged molecules in the gas. The first is a precursor for atomic layer or chemical vapour deposition, a fragment of one or the product of its earlier exchanges, and the other a co-reactant, etchant, by-product or radical that it may meet. Such reactions run where doses overlap, and are only analogues of those on a surface. The reaction was listed by rule, so the same pair may react faster in another way, and its molecules may never have been made. Each is taken as a monomer, though some, such as BH3 and many of Al's, dimerise. Formulas show which atoms are joined, and no multiple bonds.", "method": {"program": "PySCF 2.15.1, in Gaussian basis sets with density fitting. Elements beyond Kr have scalar-relativistic core potentials, and lighter ones no relativity.", "search": "The learned potential OrbMol-v2 searched each molecule's shapes, conformers and spins. It sought the path from random guesses with the bonds half made, and by drawing the free molecules together, and followed each saddle down on both sides. Isomers of one complex are taken to interconvert freely.", "structures": "The lowest few forms of each molecule and the lowest path's saddles were relaxed in ωB97X-D3(BJ), in def2-TZVP with def2-SVP on C and H. So were that path's intermediates, and the reactants' complex and the deepest one where the potential binds them by over 34 kJ/mol, in one whole spin. That functional also gave the harmonic vibrations (by finite differences), the dipoles, the Mayer bond orders and the Hirshfeld charges, whose free atoms are spherical, spin-restricted Hartree–Fock ones.", "energies": "Single points on those structures in def2-TZVPD, with no counterpoise correction. ωB97M-V is the main method, and each molecule has the spin that is lowest in it. Open shells are unrestricted, and so is a singlet saddle, pair's complex or molecule with a partly filled d shell, where ωB97X-D3(BJ) finds that lower. Those states were tested for stability only in that functional, from which the others start. The d⁰ molecules of Cr, Ru and Os were tested too, unless a doubt says otherwise, but are taken as open shells only where all four functionals prefer that by 8 kJ/mol or more, since exact exchange favours it. Other singlet molecules are restricted and untested. r²SCAN has no exact exchange, and usually puts barriers too low. Spin–orbit coupling is left out, but for the levels of free O, OH and halogen atoms, which are from separate first-order PBE0 runs in our DFT code.", "CCSD(T)": "On restricted Hartree–Fock orbitals with a frozen core, in def2-TZVPP, plus MP2's change on going to def2-QZVPP. It isn't extrapolated to a complete basis. Transition metals' outer s and p shells, and the d shells of Ga to Br and In to I, are correlated in these valence bases with no counterpoise correction, which overbinds their saddles and complexes (by up to 26 kJ/mol, or 39%, in a few tests in MP2).", "thermal_terms": "Ideal gases at 1 bar, of rigid rotors with unscaled harmonic vibrations, each in one conformer. The entropy of modes under about 100 cm⁻¹ is damped by Grimme's formula. All the methods share these terms.", "rates": "Transition-state theory from the free reactants over each saddle, with Eckart's tunnelling. That is in series with their meeting, as hard spheres 5 Å across, and with the products' parting, by detailed balance with such a meeting (or for a single product, with its falling apart at kT/h). They're forward rates, in the limit of high pressure, with any complex in a steady state. An error of 10 kJ/mol changes one eightfold at 300 °C. The shared entropies' error can be tenfold too, and isn't in the spread."}, "known_errors": ["Against measurements on small molecules, ωB97M-V missed three of our five marks. Its reaction enthalpies are off by 7 kJ/mol on average (8%) in 27 cases with no transition metal, which passed, and by 20 (24%) in 14 with one, which missed. Its 16 rates of abstraction are off threefold on average, which passed. Its 12 other rates are off twentyfold, and their changes between like cases by 106%, which missed. The worst are its only two of transition metals: Ti(NMe2)4 with NH3 is ten million times too slow, for no known reason, and Fe(CO)4 with H2, which changes spin, 20,000 times too fast. Its 20 activation energies are off by 7 kJ/mol (42%), which missed. In that order CCSD(T), which lacks that Ti case, is off by 6%, 16%, elevenfold, eightfold and 21%. Four more cases have no calculated rate. Nearly all the rates are of silanes and germanes, and none is of Mo, W, Ru, Rh or Ir, nor of an exchange between centres, a silylation, an addition to an oxo or a transfer of O.", "In 47 random cases with a rate, most of them small, a separate search from other random starts gave one over ten times higher in 1 (2%), by 300,000 times, and over ten times lower in 2.", "DFT refines only the potential's lowest saddle for a stage, unless that fails. "], "molecules": {"MoCl4": {"spin": "triplet", "other_spins_over_it_kJ_mol": {"singlet, as one determinant that mixes spins (⟨S²⟩ is 1.00 in ωB97M-V), so the pure spin's gap can be twice this": {"ωB97M-V": 33.9, "PW6B95-D3(BJ)": 32.3, "PBE0-D3(BJ)": 35.2, "r²SCAN-D4": 42.2}}, "reacting_bonds": ["Mo–Cl 2.22 Å, order 1.12"], "charges_e": ["Mo +0.61"], "dipole_D": 0.01, "symmetry_number": 12}, "AlH3": {"spin": "singlet", "reacting_bonds": ["Al–H 1.59 Å, order 0.95"], "charges_e": ["Al +0.49"], "dipole_D": 0.0, "symmetry_number": 6}, "MoHCl3": {"spin": "triplet", "other_spins_over_it_kJ_mol": {"singlet, as one determinant that mixes spins (⟨S²⟩ is 1.00 in ωB97M-V), so the pure spin's gap can be twice this": {"ωB97M-V": 38.6, "PW6B95-D3(BJ)": 35.0, "PBE0-D3(BJ)": 37.9, "r²SCAN-D4": 42.8}}, "reacting_bonds": ["Mo–H 1.65 Å, order 0.98"], "charges_e": ["Mo +0.57"], "dipole_D": 0.32, "symmetry_number": 3}, "AlH2Cl": {"spin": "singlet", "reacting_bonds": ["Al–Cl 2.10 Å, order 1.18"], "charges_e": ["Al +0.52"], "dipole_D": 1.3, "symmetry_number": 2}}, "reaction_enthalpy_at_298_K_kJ_mol": {"ωB97M-V": -65.0, "PW6B95-D3(BJ)": -53.6, "PBE0-D3(BJ)": -55.5, "r²SCAN-D4": -53.4, "CCSD(T)": -63.1, "range": "11.6 kJ/mol, 20% of their mean size", "signs": "agree"}, "of_which_zero_point_kJ_mol": 4.0, "reaction_entropy_at_298_K_J_mol_K": 26.6, "ωB97M-V_reaction_free_energy_at_1_bar_kJ_mol": {"100 °C": -75.2, "200 °C": -78.4, "300 °C": -81.7, "400 °C": -85.0}, "paths": [{"whole_spin": "triplet", "tries": 64, "path": "The lowest found. A lower one may exist.", "stages": [{"no_barrier": "On the potential the free reactants can fall together into an intermediate with both the old and the new bonds with no barrier. ωB97X-D3(BJ) single points at 23 places on that approach, from +1 to -141 kJ/mol over those molecules in their lowest spins, show none over 4 kJ/mol, though one between two of them wouldn't show, and that functional and basis tend to bind more than ωB97M-V does."}, {"no_barrier": "On the potential the free products can fall together into an intermediate with both the old and the new bonds with no barrier. ωB97X-D3(BJ) single points at 16 places on that approach, from +1 to -90 kJ/mol over those molecules in their lowest spins, show none over 4 kJ/mol, though one between two of them wouldn't show, and that functional and basis tend to bind more than ωB97M-V does."}], "lowest_complexes_found": [{"what": "the products' complex", "enthalpy_over_the_free_reactants_at_298_K_kJ_mol": {"ωB97M-V": -171.6, "PW6B95-D3(BJ)": -165.2, "PBE0-D3(BJ)": -169.7, "r²SCAN-D4": -163.2, "range": "8.4 kJ/mol, 5% of their mean size", "signs": "agree"}, "entropy_at_298_K_J_mol_K": -131.9, "parting": ["Mo–Cl 3.90 Å, order 0.03", "Al–H 3.37 Å, order 0.00"], "forming": ["Mo–H 1.64 Å, order 0.98", "Al–Cl 2.10 Å, order 1.18"], "other_bonds_between_the_two": ["Mo–Al 2.87 Å, order 0.28", "Mo–H 1.82 Å, order 0.46", "Cl–Al 2.26 Å, order 0.66"], "charge_on_the_first_reactants_atoms_e": -0.07, "spin_on_them": 1.94}, {"what": "an intermediate with both the old and the new bonds", "enthalpy_over_the_free_reactants_at_298_K_kJ_mol": {"ωB97M-V": -114.1, "PW6B95-D3(BJ)": -116.2, "PBE0-D3(BJ)": -118.0, "r²SCAN-D4": -115.6, "range": "3.9 kJ/mol, 3% of their mean size", "signs": "agree"}, "entropy_at_298_K_J_mol_K": -129.2, "parting": ["Mo–Cl 2.56 Å, order 0.49", "Al–H 1.79 Å, order 0.30"], "forming": ["Mo–H 1.74 Å, order 0.66", "Al–Cl 2.20 Å, order 0.78"], "other_bonds_between_the_two": ["Mo–Al 2.96 Å, order 0.27"], "charge_on_the_first_reactants_atoms_e": 0.0, "spin_on_them": 1.97}]}], "rates": {"no_saddle": "The methods enter only by the reaction's free energy, so their agreement says nothing of the rate's error.", "°C": [100, 200, 300, 400], "log10_rate_constant_cm3_per_molecule_and_s": {"hard spheres": [-9.4, -9.3, -9.3, -9.2]}, "ωB97M-V_log10_chance_per_collision": [0.0, 0.0, 0.0, 0.0], "ωB97M-V_limited_at_300_°C_by": "the reactants' meeting, so this is only a ceiling, and the need to line up can make the real rate far lower"}, "run_times": ["search over shapes, conformers and spins, with the learned potential OrbMol-v2, 4 runs (4 to 5 atoms): 13 to 18 s each on 4 vCPUs (AMD EPYC, Intel Xeon).", "ωB97X-D3(BJ) relaxations and vibrations, and single points in four functionals, in PySCF, 2 runs (5 atoms): 934 to 1,090 s each on 16 vCPUs (AMD EPYC, Intel Xeon).", "ωB97X-D3(BJ) relaxations and vibrations, and single points in four functionals, in PySCF, 2 runs (4 atoms): 15 to 25 s each on 4 vCPUs (AMD EPYC).", "search for a reaction's path, with the learned potential OrbMol-v2 (9 atoms): 151 s on 16 vCPUs (AMD EPYC).", "ωB97X-D3(BJ) single points along a path, in PySCF, 2 runs (9 atoms): 823 to 996 s each on 8 vCPUs (AMD EPYC, Intel Xeon).", "ωB97X-D3(BJ) relaxation of a complex, its vibrations, and single points in four functionals, in PySCF, 2 runs (9 atoms): 1,132 to 1,542 s each on 8 vCPUs (AMD EPYC, Intel Xeon).", "CCSD(T) in a triple-zeta basis, and MP2 in that and a quadruple-zeta one, in PySCF (5 atoms): 1,144 s on 16 vCPUs (Intel Xeon).", "CCSD(T) in a triple-zeta basis, and MP2 in that and a quadruple-zeta one, in PySCF, 2 runs (4 atoms): 7 to 17 s each on 4 vCPUs (AMD EPYC).", "CCSD(T) in a triple-zeta basis, and MP2 in that and a quadruple-zeta one, in PySCF (5 atoms): 897 s on 8 vCPUs (Intel Xeon)."]}